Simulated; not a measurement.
{"reaction": "ZnCl2 + AlI3 → ZnClI + AlClI2", "what": "Exchange of ligands in the gas: Cl on Zn changes places with I on the Al of AlI3.", "about": "One reaction of two uncharged molecules in the gas. The first is a precursor for atomic layer or chemical vapour deposition, a fragment of one or the product of its earlier exchanges, and the other a co-reactant, etchant, by-product or radical that it may meet. Such reactions run where doses overlap, and are only analogues of those on a surface. The reaction was listed by rule, so the same pair may react faster in another way, and its molecules may never have been made. Each is taken as a monomer, though some, such as BH3 and many of Al's, dimerise. Formulas show which atoms are joined, and no multiple bonds.", "method": {"program": "PySCF 2.15.1, in Gaussian basis sets with density fitting. Elements beyond Kr have scalar-relativistic core potentials, and lighter ones no relativity.", "search": "The learned potential OrbMol-v2 searched each molecule's shapes, conformers and spins. It sought the path from random guesses with the bonds half made, and by drawing the free molecules together, and followed each saddle down on both sides. Isomers of one complex are taken to interconvert freely.", "structures": "The lowest few forms of each molecule and the lowest path's saddles were relaxed in ωB97X-D3(BJ), in def2-TZVP with def2-SVP on C and H. So were that path's intermediates, and the reactants' complex and the deepest one where the potential binds them by over 34 kJ/mol, in one whole spin. That functional also gave the harmonic vibrations (by finite differences), the dipoles, the Mayer bond orders and the Hirshfeld charges, whose free atoms are spherical, spin-restricted Hartree–Fock ones.", "energies": "Single points on those structures in def2-TZVPD, with no counterpoise correction. ωB97M-V is the main method, and each molecule has the spin that is lowest in it. Open shells are unrestricted, and so is a singlet saddle, pair's complex or molecule with a partly filled d shell, where ωB97X-D3(BJ) finds that lower. Those states were tested for stability only in that functional, from which the others start. The d⁰ molecules of Cr, Ru and Os were tested too, unless a doubt says otherwise, but are taken as open shells only where all four functionals prefer that by 8 kJ/mol or more, since exact exchange favours it. Other singlet molecules are restricted and untested. r²SCAN has no exact exchange, and usually puts barriers too low. Spin–orbit coupling is left out, but for the levels of free O, OH and halogen atoms, which are from separate first-order PBE0 runs in our DFT code.", "CCSD(T)": "On restricted Hartree–Fock orbitals with a frozen core, in def2-TZVPP, plus MP2's change on going to def2-QZVPP. It isn't extrapolated to a complete basis. Transition metals' outer s and p shells, and the d shells of Ga to Br and In to I, are correlated in these valence bases with no counterpoise correction, which overbinds their saddles and complexes (by up to 26 kJ/mol, or 39%, in a few tests in MP2).", "thermal_terms": "Ideal gases at 1 bar, of rigid rotors with unscaled harmonic vibrations, each in one conformer. The entropy of modes under about 100 cm⁻¹ is damped by Grimme's formula. All the methods share these terms.", "rates": "Transition-state theory from the free reactants over each saddle, with Eckart's tunnelling. That is in series with their meeting, as hard spheres 5 Å across, and with the products' parting, by detailed balance with such a meeting (or for a single product, with its falling apart at kT/h). They're forward rates, in the limit of high pressure, with any complex in a steady state. An error of 10 kJ/mol changes one eightfold at 300 °C. The shared entropies' error can be tenfold too, and isn't in the spread."}, "known_errors": ["Against measurements on small molecules, ωB97M-V missed three of our five marks. Its reaction enthalpies are off by 7 kJ/mol on average (8%) in 27 cases with no transition metal, which passed, and by 20 (24%) in 14 with one, which missed. Its 16 rates of abstraction are off threefold on average, which passed. Its 12 other rates are off twentyfold, and their changes between like cases by 106%, which missed. The worst are its only two of transition metals: Ti(NMe2)4 with NH3 is ten million times too slow, for no known reason, and Fe(CO)4 with H2, which changes spin, 20,000 times too fast. Its 20 activation energies are off by 7 kJ/mol (42%), which missed. In that order CCSD(T), which lacks that Ti case, is off by 6%, 16%, elevenfold, eightfold and 21%. Four more cases have no calculated rate. Nearly all the rates are of silanes and germanes, and none is of Mo, W, Ru, Rh or Ir, nor of an exchange between centres, a silylation, an addition to an oxo or a transfer of O.", "In 47 random cases with a rate, most of them small, a separate search from other random starts gave one over ten times higher in 1 (2%), by 300,000 times, and over ten times lower in 2.", "DFT refines only the potential's lowest saddle for a stage, unless that fails. "], "molecules": {"ZnCl2": {"spin": "singlet", "reacting_bonds": ["Zn–Cl 2.08 Å, order 1.10"], "charges_e": ["Zn +0.56"], "dipole_D": 0.03, "symmetry_number": 2}, "AlI3": {"spin": "singlet", "reacting_bonds": ["Al–I 2.43 Å, order 1.29"], "charges_e": ["Al +0.35"], "dipole_D": 0.01, "symmetry_number": 6}, "ZnClI": {"spin": "singlet", "reacting_bonds": ["Zn–I 2.39 Å, order 1.20"], "charges_e": ["Zn +0.49"], "dipole_D": 0.82, "symmetry_number": 1}, "AlClI2": {"spin": "singlet", "reacting_bonds": ["Al–Cl 2.07 Å, order 1.26"], "charges_e": ["Al +0.41"], "dipole_D": 0.55, "symmetry_number": 2}}, "reaction_enthalpy_at_298_K_kJ_mol": {"ωB97M-V": -34.8, "PW6B95-D3(BJ)": -33.1, "PBE0-D3(BJ)": -31.8, "r²SCAN-D4": -34.3, "CCSD(T)": -31.0, "range": "3.8 kJ/mol, 12% of their mean size", "signs": "agree"}, "of_which_zero_point_kJ_mol": 0.3, "reaction_entropy_at_298_K_J_mol_K": 16.5, "ωB97M-V_reaction_free_energy_at_1_bar_kJ_mol": {"100 °C": -41.1, "200 °C": -42.8, "300 °C": -44.6, "400 °C": -46.4}, "paths": [{"whole_spin": "singlet", "tries": 64, "path": "The lowest found. A lower one may exist.", "stages": [{"no_barrier": "On the potential the free reactants can fall together into an intermediate with both the old and the new bonds with no barrier. ωB97X-D3(BJ) single points at 23 places on that approach, from +1 to -178 kJ/mol over those molecules in their lowest spins, show none over 4 kJ/mol, though one between two of them wouldn't show, and that functional and basis tend to bind more than ωB97M-V does."}, {"no_barrier": "On the potential the free products can fall together into an intermediate with both the old and the new bonds with no barrier. ωB97X-D3(BJ) single points at 23 places on that approach, from +0 to -145 kJ/mol over those molecules in their lowest spins, show none over 4 kJ/mol, though one between two of them wouldn't show, and that functional and basis tend to bind more than ωB97M-V does."}], "lowest_complexes_found": [{"what": "the products' complex", "enthalpy_over_the_free_reactants_at_298_K_kJ_mol": {"ωB97M-V": -155.0, "PW6B95-D3(BJ)": -164.2, "PBE0-D3(BJ)": -157.2, "r²SCAN-D4": -155.1, "range": "9.2 kJ/mol, 6% of their mean size", "signs": "agree"}, "entropy_at_298_K_J_mol_K": -151.4, "parting": ["Zn–Cl 2.49 Å, order 0.42", "Al–I 5.15 Å, order 0.00"], "forming": ["Zn–I 2.42 Å, order 1.17", "Al–Cl 2.18 Å, order 0.86"], "other_bonds_between_the_two": ["Zn–I 2.67 Å, order 0.61", "Cl–Al 2.18 Å, order 0.86"], "charge_on_the_first_reactants_atoms_e": 0.1}, {"what": "an intermediate with both the old and the new bonds", "enthalpy_over_the_free_reactants_at_298_K_kJ_mol": {"ωB97M-V": -123.9, "PW6B95-D3(BJ)": -137.2, "PBE0-D3(BJ)": -130.1, "r²SCAN-D4": -123.9, "range": "13.3 kJ/mol, 10% of their mean size", "signs": "agree"}, "entropy_at_298_K_J_mol_K": -150.8, "parting": ["Zn–Cl 2.52 Å, order 0.39", "Al–I 2.56 Å, order 0.80"], "forming": ["Zn–I 2.69 Å, order 0.58", "Al–Cl 2.18 Å, order 0.89"], "other_bonds_between_the_two": ["Zn–I 2.69 Å, order 0.58"], "charge_on_the_first_reactants_atoms_e": -0.08}]}], "rates": {"no_saddle": "The methods enter only by the reaction's free energy, so their agreement says nothing of the rate's error.", "°C": [100, 200, 300, 400], "log10_rate_constant_cm3_per_molecule_and_s": {"hard spheres": [-9.7, -9.6, -9.6, -9.5]}, "ωB97M-V_log10_chance_per_collision": [0.0, 0.0, 0.0, 0.0], "ωB97M-V_limited_at_300_°C_by": "the reactants' meeting, so this is only a ceiling, and the need to line up can make the real rate far lower"}, "run_times": ["search over shapes, conformers and spins, with the learned potential OrbMol-v2, 4 runs (3 to 4 atoms): 11 to 16 s each on 4 vCPUs (AMD EPYC, Intel Xeon).", "ωB97X-D3(BJ) relaxations and vibrations, and single points in four functionals, in PySCF, 2 runs (3 atoms): 63 to 68 s each on 4 vCPUs (AMD EPYC, Intel Xeon).", "ωB97X-D3(BJ) relaxations and vibrations, and single points in four functionals, in PySCF, 2 runs (4 atoms): 91 to 127 s each on 8 vCPUs (AMD EPYC).", "search for a reaction's path, with the learned potential OrbMol-v2 (7 atoms): 113 s on 16 vCPUs (AMD EPYC).", "ωB97X-D3(BJ) single points along a path, in PySCF, 2 runs (7 atoms): 360 to 374 s each on 16 vCPUs (AMD EPYC).", "ωB97X-D3(BJ) relaxation of a complex, its vibrations, and single points in four functionals, in PySCF, 2 runs (7 atoms): 868 to 944 s each on 16 vCPUs (AMD EPYC, Intel Xeon).", "CCSD(T) in a triple-zeta basis, and MP2 in that and a quadruple-zeta one, in PySCF (3 atoms): 117 s on 4 vCPUs (Intel Xeon).", "CCSD(T) in a triple-zeta basis, and MP2 in that and a quadruple-zeta one, in PySCF, 3 runs (3 to 4 atoms): 166 to 289 s each on 8 vCPUs (AMD EPYC)."]}